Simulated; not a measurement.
{"material": "I-42m Cu₂WS₄(001) on R-3 BaSnF₆(10-10)", "family": "junctions of semiconductors and insulators", "design": {"substrate": "BaSnF6", "film": "Cu2WS4", "fit": 1}, "method": "One abrupt interface between two stoichiometric slabs in vacuum, at 0 K, with the film strained to the substrate. Indices are on the axes of each space group's standard setting. Each crystal was relaxed beforehand in r²SCAN+rVV10 in VASP. The learned potential PET-MAD ranked its faces and endings, and with D3 chose the arrangement, and but for magnetic metals and some other magnets set the film's thinning and inner displacements and each slab's far face, which DFT holds as they are. r²SCAN+rVV10 in our DFT code (PAW, 480 eV, dipole correction) relaxed up to 6 Å on each side of the interface, and the same atoms of each slab alone, for up to three pairs of endings. The values are those of the pair with the highest work of separation less the cost of its two cuts, which is the potential's less what the bare slabs gain in DFT. Band edges are those of the unstrained bulk crystals in HSE06, plus any spin–orbit shift from r²SCAN in VASP, lined up by the atoms' potentials in each slab's middle, and followed to the interface along any field there.", "check_against_measurements": {"summary": "The valence offsets were compared with published measurements on 103 pairs, whatever face was measured, and the conduction offsets on 40, many of them derived from measured gaps. They were 0.91 and 0.93 eV off (root mean square). Half of the valence offsets were within 0.38 eV, but 19 missed by over 1 eV, and the worst by 3.9 eV. Sorted afterwards, those with a face that is said to be made neutral by a partly filled plane, or with a warning of a field, did no better than predicting no change, and those with a gap of over 6 eV were about 1.2 eV off. The work and the dipole are unchecked. About a fifth of the library was added after this comparison: most of its magnets, ordered alloys and semimetals, every crystal of over 24 atoms, and those with Pr, Nd or a noble gas.", "properties": {"valence offset": {"bar": "missed, with a mean error in a change of 0.92 eV, against a bar of 0.35 and 1.76 for predicting no change", "least_change_taken_as_resolved": "0.95 eV"}, "conduction offset": {"bar": "missed, with a mean error in a change of 0.70 eV, against a bar of 0.35 and 1.42 for predicting no change", "least_change_taken_as_resolved": "0.95 eV"}}}, "known_limit": "Our DFT code often warns that a k-mesh, which is shifted off Γ, lacks the crystal's symmetry. For 107 bulk crystals with that warning, the HSE06 gaps were within 0.1 eV of VASP's. Its effect on the slabs is untested.", "warnings": ["Nothing tests how far the two crystals would react in time, or whether this interface could be grown. Other faces, endings or oxygen contents can give very different values."], "caution": "Some of these results are doubtful; see the notes after them.", "substrate": {"formula": "BaSnF6", "space_group": "R-3", "lattice_lengths_A": [7.32, 7.32, 7.318], "face": "(10-10)", "cells_in_the_ending": 1, "outer_planes_before_relaxing": "F, F at 0.4 Å, F at 1.1 Å, BaSn at 1.5 Å (the cut goes through a plane of F₂, and leaves it partly filled, with F)", "on_the_relaxed_bare_face": "each element's outermost atom lies at a depth of 0.0 Å for F, 1.4 Å for Sn and 1.6 Å for Ba", "hse06_gap_eV": 7.75, "r2scan_rvv10_gap_without_spin_orbit_coupling_eV": 6.27, "spin_orbit_coupling_included": true, "bare_ionisation_energy_eV": 11.16, "bare_electron_affinity_eV": 3.41}, "film": {"formula": "Cu2WS4", "space_group": "I-42m", "lattice_lengths_A": [5.397, 5.397, 10.104], "face": "(001)", "cells_in_the_ending": 1, "outer_planes_before_relaxing": "S₂, Cu₂W at 1.3 Å, S₂ at 2.6 Å", "on_the_relaxed_bare_face": "each element's outermost atom lies at a depth of 0.0 Å for S, 1.3 Å for W and 1.4 Å for Cu", "note": "The lattice lengths are the unstrained crystal's, and the bare levels the strained film's.", "hse06_gap_eV": 2.3, "r2scan_rvv10_gap_without_spin_orbit_coupling_eV": 1.61, "spin_orbit_coupling_included": true, "bare_ionisation_energy_eV": 6.38, "bare_electron_affinity_eV": 4.07}, "fit": "2 cells of Cu₂WS₄(001) on 1 of BaSnF₆(10-10), with [1-10] along [0001], in 53.6 Å² and 128 atoms; the film is strained by −4.1% and −4.1% in the plane and +4.9% along its normal", "values": {"valence_offset_eV": 4.59, "conduction_offset_eV": -0.86, "work_of_separation_J_per_m2": 0.22, "shortest_distance_across_A": 2.9, "interface_dipole_eV": -0.2, "alignment": "straddling (type I), with the lower conduction edge in Cu₂WS₄ and the higher valence edge in Cu₂WS₄"}, "standard_errors": {}, "definitions": {"valence_offset_eV": "The film's valence edge less the substrate's.", "conduction_offset_eV": "The film's conduction edge less the substrate's.", "work_of_separation_J_per_m2": "The energy to part the interface into two relaxed slabs, with the film still strained.", "shortest_distance_across_A": "The shortest distance between an atom of the substrate and one of the film.", "interface_dipole_eV": "How far joining raises the film's levels against the substrate's, from where a common vacuum level puts them."}, "search": ["the learned potential PET-MAD, with D3's dispersion, relaxed 32 placings, and has a work of separation of 0.22 J/m² for this one", "BaSnF₆ ends, before relaxing and in one cell of its face, in F, F at 0.4 Å, F at 1.1 Å, BaSn at 1.5 Å (the cut goes through a plane of F₂, and leaves it partly filled, with F)", "Cu₂WS₄ ends, before relaxing and in one cell of its face, in S₂, Cu₂W at 1.3 Å, S₂ at 2.6 Å"], "other_endings": [], "bonding": "shortest distance across 2.90 Å (S–F, the film's atom first); contacts within 1.17 times their covalent radii and 0.7 Å of both atoms' shortest: none", "structure": {"cell_A": [[7.318, 0.0, 0.0], [0.0, 7.32, 0.0], [0.0, 0.0, 53.76]], "symbols": "F F F Ba Sn F F F F F F Ba Sn F F F F F F Ba Sn F F F F F F Ba Sn F F F F F F Ba Sn F F F F F F Ba Sn F F F F F F Ba Sn F F F F F F Ba Sn F F F F F F Ba Sn F F F S S Cu Cu W S S S S Cu Cu W S S S S Cu Cu W S S S S Cu Cu W S S S S Cu Cu W S S S S Cu Cu W S S S S Cu Cu W S S S S Cu Cu W S S", "substrate_atoms": 72, "positions_from_the_learned_potential_A": [[4.75, 7.03, 6.63], [0.14, 1.07, 6.98], [0.07, 5.91, 7.7], [2.41, 7.28, 8.22], [6.12, 0.06, 8.01], [4.87, 1.55, 8.48], [7.18, 3.29, 8.81], [2.46, 4.73, 9.03], [4.92, 6.19, 9.11], [7.25, 0.45, 9.61], [2.41, 2.18, 9.69], [4.91, 3.66, 10.25], [1.2, 3.68, 10.17], [0.05, 5.21, 10.66], [2.44, 6.92, 10.88], [4.85, 1.09, 11.26], [0.04, 2.61, 11.38], [2.48, 4.05, 11.64], [4.88, 5.83, 11.96], [7.3, 0.03, 12.33], [3.65, 0.0, 12.39], [2.43, 1.5, 12.76], [4.87, 3.24, 12.99], [0.01, 4.75, 13.38], [2.43, 6.23, 13.48], [4.89, 0.42, 13.87], [0.01, 2.16, 14.1], [2.44, 3.66, 14.49], [6.1, 3.66, 14.49], [4.87, 5.16, 14.88], [7.31, 6.9, 15.11], [2.45, 1.09, 15.5], [4.87, 2.57, 15.6], [0.01, 4.08, 15.98], [2.45, 5.82, 16.21], [4.88, 0.0, 16.6], [1.22, 0.0, 16.6], [7.31, 1.5, 16.99], [2.43, 3.24, 17.22], [4.89, 4.75, 17.61], [7.31, 6.23, 17.71], [2.45, 0.42, 18.1], [4.89, 2.16, 18.33], [7.32, 3.66, 18.72], [3.66, 3.66, 18.72], [2.43, 5.16, 19.1], [4.87, 6.9, 19.33], [0.01, 1.09, 19.72], [2.43, 2.57, 19.82], [4.89, 4.08, 20.21], [0.01, 5.82, 20.47], [2.44, 7.31, 20.83], [6.1, 0.0, 20.81], [4.87, 1.49, 21.24], [7.28, 3.27, 21.6], [2.4, 4.72, 21.84], [4.9, 6.23, 21.95], [7.3, 0.42, 22.34], [2.4, 2.12, 22.56], [4.85, 3.67, 22.91], [1.25, 3.65, 23.05], [0.04, 5.14, 23.55], [2.49, 6.89, 23.57], [4.86, 1.13, 24.1], [0.01, 2.6, 24.22], [2.6, 4.03, 24.41], [4.87, 5.74, 24.72], [0.02, 0.06, 24.98], [3.64, 7.25, 25.14], [2.42, 1.42, 25.54], [2.26, 6.25, 26.15], [5.01, 0.23, 26.55], [1.86, 0.04, 47.13], [5.43, 0.04, 47.13], [5.47, 1.87, 45.78], [5.48, 5.53, 45.78], [3.65, 0.04, 45.79], [3.65, 1.81, 44.44], [3.65, 5.58, 44.44], [5.53, 0.03, 41.79], [1.77, 0.04, 41.79], [5.48, 5.53, 40.44], [5.48, 1.87, 40.44], [7.31, 0.04, 40.44], [3.65, 5.48, 39.1], [3.65, 1.92, 39.1], [1.87, 0.03, 36.49], [5.43, 0.04, 36.49], [5.48, 1.87, 35.14], [5.48, 5.53, 35.14], [3.65, 0.04, 35.14], [3.65, 1.82, 33.8], [3.65, 5.58, 33.79], [5.56, 0.03, 31.11], [1.76, 0.05, 31.12], [5.55, 5.48, 29.83], [5.5, 1.87, 29.78], [0.0, 0.03, 29.75], [3.7, 5.46, 28.53], [3.63, 1.95, 28.5], [5.52, 3.7, 47.13], [1.77, 3.7, 47.13], [1.81, 5.53, 45.78], [1.82, 1.87, 45.78], [7.31, 3.7, 45.79], [7.31, 5.47, 44.44], [7.31, 1.92, 44.44], [1.87, 3.69, 41.79], [5.43, 3.7, 41.79], [1.82, 1.87, 40.44], [1.82, 5.53, 40.44], [3.65, 3.7, 40.44], [7.31, 1.82, 39.1], [7.31, 5.58, 39.1], [5.53, 3.69, 36.49], [1.77, 3.7, 36.49], [1.82, 5.53, 35.14], [1.82, 1.87, 35.14], [7.31, 3.7, 35.14], [7.31, 5.48, 33.8], [7.31, 1.92, 33.79], [1.85, 3.71, 31.18], [5.47, 3.66, 31.18], [1.79, 1.9, 29.8], [1.84, 5.53, 29.81], [3.66, 3.69, 29.87], [7.31, 1.82, 28.4], [0.02, 5.55, 28.43]], "relaxed_positions_A": [[4.75, 7.03, 6.63], [0.14, 1.07, 6.98], [0.07, 5.91, 7.7], [2.41, 7.28, 8.22], [6.12, 0.06, 8.01], [4.87, 1.55, 8.48], [7.18, 3.29, 8.81], [2.46, 4.73, 9.03], [4.92, 6.19, 9.11], [7.25, 0.45, 9.61], [2.41, 2.18, 9.69], [4.91, 3.66, 10.25], [1.2, 3.68, 10.17], [0.05, 5.21, 10.66], [2.44, 6.92, 10.88], [4.85, 1.09, 11.26], [0.04, 2.61, 11.38], [2.48, 4.05, 11.64], [4.88, 5.83, 11.96], [7.3, 0.03, 12.33], [3.65, 0.0, 12.39], [2.43, 1.5, 12.76], [4.87, 3.24, 12.99], [0.01, 4.75, 13.38], [2.43, 6.23, 13.48], [4.89, 0.42, 13.87], [0.01, 2.16, 14.1], [2.44, 3.66, 14.49], [6.1, 3.66, 14.49], [4.87, 5.16, 14.88], [7.31, 6.9, 15.11], [2.45, 1.09, 15.5], [4.87, 2.57, 15.6], [0.01, 4.08, 15.98], [2.45, 5.82, 16.21], [4.88, 0.0, 16.6], [1.22, 0.0, 16.6], [7.31, 1.5, 16.99], [2.43, 3.24, 17.22], [4.89, 4.75, 17.61], [7.31, 6.23, 17.71], [2.45, 0.42, 18.1], [4.89, 2.16, 18.33], [7.32, 3.66, 18.72], [3.66, 3.66, 18.72], [2.43, 5.16, 19.1], [4.87, 6.9, 19.33], [0.01, 1.09, 19.72], [2.43, 2.57, 19.82], [4.89, 4.08, 20.21], [0.0, 5.82, 20.45], [2.44, 7.31, 20.84], [6.1, 0.0, 20.82], [4.87, 1.5, 21.22], [7.28, 3.28, 21.56], [2.39, 4.72, 21.82], [4.89, 6.23, 21.93], [7.3, 0.41, 22.33], [2.39, 2.13, 22.54], [4.85, 3.66, 22.92], [1.24, 3.65, 23.03], [0.04, 5.14, 23.53], [2.48, 6.88, 23.52], [4.85, 1.13, 24.03], [0.0, 2.59, 24.17], [2.58, 4.05, 24.38], [4.86, 5.76, 24.65], [0.02, 0.06, 25.02], [3.63, 7.26, 25.09], [2.41, 1.44, 25.45], [2.27, 6.27, 26.1], [5.0, 0.25, 26.48], [1.89, 0.04, 46.99], [5.46, 0.03, 46.99], [5.5, 1.87, 45.64], [5.51, 5.53, 45.64], [3.67, 0.03, 45.65], [3.67, 1.81, 44.3], [3.67, 5.58, 44.3], [5.55, 0.03, 41.65], [1.8, 0.03, 41.65], [5.51, 5.52, 40.3], [5.5, 1.86, 40.3], [7.33, 0.03, 40.3], [3.67, 5.47, 38.96], [3.68, 1.92, 38.96], [1.89, 0.03, 36.35], [5.45, 0.03, 36.35], [5.51, 1.86, 35.0], [5.5, 5.52, 35.0], [3.68, 0.03, 35.0], [3.67, 1.82, 33.66], [3.68, 5.58, 33.65], [5.58, 0.02, 31.08], [1.78, 0.07, 31.07], [5.57, 5.47, 29.79], [5.49, 1.85, 29.75], [0.01, 0.04, 29.71], [3.73, 5.47, 28.48], [3.64, 1.94, 28.45], [5.54, 3.7, 46.99], [1.8, 3.69, 46.99], [1.84, 5.53, 45.64], [1.85, 1.87, 45.64], [7.33, 3.69, 45.65], [7.33, 5.47, 44.3], [7.33, 1.92, 44.3], [1.89, 3.69, 41.65], [5.45, 3.69, 41.65], [1.85, 1.86, 40.3], [1.85, 5.52, 40.3], [3.68, 3.69, 40.3], [7.33, 1.82, 38.96], [7.34, 5.58, 38.96], [5.55, 3.69, 36.35], [1.8, 3.69, 36.35], [1.85, 5.52, 35.0], [1.85, 1.86, 35.0], [7.33, 3.69, 35.0], [7.33, 5.47, 33.66], [7.34, 1.92, 33.65], [1.87, 3.73, 31.12], [5.48, 3.65, 31.14], [1.79, 1.92, 29.75], [1.86, 5.55, 29.76], [3.68, 3.7, 29.81], [7.31, 1.83, 28.37], [0.04, 5.55, 28.39]], "largest_force_eV_per_A": 0.057}, "notes_on_the_results": {"warnings": ["BaSnF₆'s bare levels, and so the dipole, are those of its partly filled plane, and may be far from a real surface's. So may the line-up, where the crystals hardly bond.", "In the slab of Cu₂WS₄, the elements' potentials have shifted from the bulk's by amounts that differ by 0.55 eV, and their mean places its edges."]}, "run_times": ["structure search with the learned potential PET-MAD and D3 (128 atoms): 425 s on 16 vCPUs (AMD EPYC).", "r²SCAN+rVV10 potentials and edges of a bulk crystal in our DFT code, 2 runs (7 to 8 atoms): 6 to 9 s each on 16 vCPUs (AMD EPYC).", "HSE06 band edges of a bulk crystal in our DFT code, 2 runs (7 to 8 atoms): 8 to 12 s each on 16 vCPUs (AMD EPYC).", "r²SCAN+rVV10 relaxation of a slab in our DFT code, 3 runs (56 to 128 atoms): 36 to 567 s each on 16 vCPUs (Intel Xeon).", "r²SCAN+rVV10 single point of a slab in our DFT code, 3 runs (56 to 128 atoms): 56 to 300 s each on 16 vCPUs (Intel Xeon)."]}